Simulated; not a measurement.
{"formula": "RbFeTe2", "space_group": "C2/c", "property": "altermagnetism and spin splitting", "method": {"name": "r²SCAN+rVV10", "program": "dft", "known_error": "Its classing of a given order agreed with a second analysis for all 137 antiferromagnets in our tests, so it is as sure as the calculated order and structure."}, "notes": ["The values leave out spin–orbit coupling.", "The remaining notes are on the crystal's structure and ground state.", "r²SCAN's large moments can open a gap in a chalcogenide or pnictide of Fe, Co or Ni that is really a metal, as FeSe is, though a real gap may also be over twice as wide.", "r²SCAN+rVV10 can choose the wrong magnetic order, or give one to a crystal that really has none."], "structure": {"cell": {"a": 7.811, "b": 12.753, "c": 6.098, "beta": 113.54}, "sites": [["Rb", "4e", 0, 0.1352, 0.25], ["Fe", "4e", 0, 0.5028, 0.25], ["Te", "8f", 0.2002, 0.3846, 0.1061]], "relaxed_in": "r²SCAN+rVV10", "starting_structure": "a guess, made by putting other elements into another crystal's structure, and relaxing or resizing it with learned potentials"}, "values": {"is_altermagnet": false, "largest_spin_moment_within_a_sphere_μB": 3.33}, "ground_state": {"method": "r²SCAN+rVV10", "program": "dft", "energy_above_hull_meV_per_atom": 0, "magnetic_order": "antiferromagnetic"}, "notes_on_the_results": {"notes": ["In the calculated order, spins are opposed in all of the Fe–Fe pairs at 3.05 Å. The real crystal's pattern can be another.", "It isn't an altermagnet, since an inversion takes one spin's atoms to the other's, which makes the two spins' bands the same at every k-point. None of the orders that were searched is one."]}}